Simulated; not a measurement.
{"film": "amorphous In–Ga–Zn oxide (In:Ga:Zn = 2:1:1)", "defect": "an added N₂ molecule", "series": "N₂ molecules in amorphous In–Ga–Zn oxide (In:Ga:Zn = 2:1:1), from site to site", "method": "Plane-wave PAW DFT in our DFT code, at the one k-point (¼, ¼, ¼) and at the film's own fixed lattice. r²SCAN found the structures, with the middle of a smooth cutoff at 330 eV in the searches and then at 540 eV. HSE06, DD-PBE0 and HISS are single points at those structures, at 510 eV. DD-PBE0 has 1/ε∞ = 0.267 of exact exchange, by the film's calculated ε∞, and HISS is a double range-separated hybrid. An even number of electrons was relaxed without spin, and then tested for a lower magnetic state in r²SCAN, but not in the hybrids. \"HSE06, relaxed\" is no single point, but has each structure converged again in HSE06. At each charge DFT relaxed starting structures about the site. Where a first round of those gave a form of the wanted sort, with an even number of electrons, a learned potential proposed more. The lowest form of that sort was taken, which needn't be the lowest in the cell. Where hops were searched, it then settled, step by step, into any lower minimum that it reaches with its charge kept, either over less than 0.2 eV or, if that minimum is no hop away, by a way no higher than its lowest hop. The film wasn't annealed about it. Only whole, neutral N₂ was searched. The first starts lay within about 3.5 Å of the chosen O, and were followed wherever they relaxed to. No dispersion correction was added, which would lower a molecule's energy in the film. Its turning and rattling are treated as harmonic vibrations, which is crude in a wide void. A hop moves the defect by over 1.5 Å, or changes which anions are bonded to each other. It keeps its charge all the way, and in r²SCAN has a barrier back of at least 0.15 eV. Ways on which the charge leaves for a band weren't aimed at, and don't count. A hop may only cross the void that it's in, and leaving that can take several times as much, so the lowest doesn't show how mobile it is. It starts beside its cell's widest void, so the barriers to leaving that are probably higher than those between narrower places. A hop's barrier is r²SCAN's highest saddle over the start, with no zero-point energy or correction for images. Where it has several, those within 0.1 eV of that one were tested too, and some lower ones, as where its prefactor is large. Its rate adds the waiting time over any of them that lengthens the wait by a quarter or more in some method. An untested one may still be the slowest. A rate is along that one way, and counts no time in any minimum but the start. A hop's end may fall further. A single hop may be undone, so these aren't the activation energies of diffusion. Climbing-image nudged elastic bands (NEBs) ran towards the likeliest neighbouring minima. A saddle was sought at each hump, and any that converged was relaxed down both sides, until saddles, or NEBs with no hump, joined the two ends, or a few rounds had run. The lowest hops found are given, with each sort of end in turn. Rates are from harmonic transition-state theory with quantum modes and no thermal expansion, times Skodje and Truhlar's tunnelling factor for a parabolic barrier. A prefactor is one saddle's rate divided by exp(−barrier/kT), so it includes the zero-point energy, which the barrier leaves out. Every method's rate has r²SCAN's prefactor, in which any other mode within 15 cm⁻¹ of zero counts as 15. The modes are the whole cell's, at the lower cutoff. Structures and charges are r²SCAN's. A way that was still unjoined after a few rounds of NEBs was dropped, unless those put it under every joined hop, in which case more were run. In, Ga and Zn count as bonded to O, F or N within 2.65, 2.35 and 2.5 Å, and to Cl within 0.35 more. Two anions are bonded within 2.1 Å, or 2.3 with Cl. A metal's count of O leaves out an added O₂. Its bond to O is broken or made if it passes that length by 0.15 Å on both sides.", "film's_making": "The film is modelled by 8 cubic, periodic and stoichiometric cells of 171 atoms, with no surface and no hydrogen of their own. A learned potential cooled each from a melt, at 10 K/ps from 1,900 to 700 K, at no pressure. r²SCAN relaxed the cells to zero pressure, though a cube keeps a shear stress of about 1 GPa, and aged them: it put a vacancy (neutral, and +2) or a proton at each O, or a hydride beside each metal atom, relaxed, undid that and relaxed again, and kept any form that was over 0.04 eV lower with no O–O or metal–metal bond. A wider search can still find lower ones. A sputtered or ALD film isn't made so, and its structure may differ.", "known_errors": "At 14 sites of seven such defects in two compositions, r²SCAN's search was repeated with about twice the starts and paths. Two, of F and Cl in an O's place, found lower starts and hadn't ended. Of the others' 14 lowest barriers, eight stayed within 0.05 eV, and six fell, by 3 to 23%, so a lower hop is often missed. Converged again in cells four times as large, in r²SCAN at the lower cutoff, 13 barriers moved by 0.06 eV (root mean square; 4% of their mean), and one of them by about 20%. Another, which moves 26 atoms, didn't converge there. At the same structures, 94 r²SCAN barriers, none of them O₂'s, differed in VASP by 0.05 eV (root mean square; 4% of their mean), and the oxide ion's by 9%. Against the RPA at the same structures, 131 barriers of F, Cl, N₂ and the oxide ion differed by 8% in r²SCAN, 4% in HSE06, 5% in DD-PBE0 and 14% in HISS (root mean squares, over their mean of 1.3 eV). These defects' prefactors weren't tested, and nor was the harmonic approximation.", "lab_check": "We know of no measured barrier or rate that is surely this defect's, so these values are unchecked.", "cell": {"atoms": "In36 Ga18 Zn18 O99", "side_Å": 13.11, "film's_density_g/cm³": 6.1}, "site": "cell 7, site 144, an O that was chosen beside its cell's widest void", "charges": [{"charge": "0", "start": {"it_is": "an N₂ molecule", "bonds": ["N–N at 1.097 Å"], "its_anions": [{"atom": "N", "its_metals_(and_how_many_O_each_has)": "In at 2.51 Å (5 O)", "Bader_charge_e": -0.01}, {"atom": "N", "its_metals_(and_how_many_O_each_has)": "Zn at 2.38 Å (5 O), In at 2.62 Å (5 O)", "Bader_charge_e": -0.11}]}, "search": "12 relaxations at neighbouring places, 14 NEBs and 7 saddles, some of which may be the same", "hops": [{"hop": "N₂ moves to another place", "its_move_Å": 4.27, "saddles_on_the_way": 1, "film's_change": {"furthest_move": "N by 4.76 Å", "move_over_0.5_Å": "2 N, 1 In and 1 O"}, "saddle": {"its_unstable_mode_moves_most": "N", "bonds": ["N–N at 1.101 Å"], "its_anions": [{"atom": "N", "its_metals_(and_how_many_O_each_has)": "In at 2.57 Å (5 O), In at 2.58 Å (4 O)", "Bader_charge_e": 0.0}, {"atom": "N", "its_metals_(and_how_many_O_each_has)": "In at 2.39 Å (5 O)", "Bader_charge_e": -0.13}], "atoms_within_3.5_Å_of_the_moving_N_xyz": "N 0.00 0.00 0.00; N -0.17 0.61 -0.90; In -0.65 -0.52 2.24; O -1.18 1.52 1.68; O -0.50 -2.46 -0.64; O 2.03 -0.59 -1.79; In 0.19 -1.51 -2.33; In 0.02 2.77 0.49; O 1.99 2.16 0.39; O -1.71 -0.73 -2.31; Zn -2.56 -1.42 -0.51; O 1.19 -0.04 2.95; O -2.48 -1.24 1.64; Zn 3.22 -0.12 -0.40", "imaginary_wavenumber_cm⁻¹": 57}, "end": {"it_is": "an N₂ molecule", "bonds": ["N–N at 1.103 Å"], "its_anions": [{"atom": "N", "its_metals_(and_how_many_O_each_has)": "none", "Bader_charge_e": 0.01}, {"atom": "N", "its_metals_(and_how_many_O_each_has)": "In at 2.49 Å (5 O), In at 2.59 Å (5 O)", "Bader_charge_e": -0.17}]}, "end_over_the_start_eV": {"r²SCAN": 0.95, "HSE06": 0.99, "DD-PBE0": 0.99, "HISS": 1.0}, "barrier_eV": {"r²SCAN": 1.65, "HSE06": 1.62, "DD-PBE0": 1.61, "HISS": 1.58}, "barrier's_range_across_methods": {"eV": 0.07, "percent_of_their_mean": 4}, "zero-point_change_eV": 0.03, "rates": {"100 °C": {"prefactor_THz": 1.4, "log10_of_the_rate_per_second": {"r²SCAN": -10.1, "HSE06": -9.8, "DD-PBE0": -9.6, "HISS": -9.2}, "range_in_decades": 0.9}, "250 °C": {"prefactor_THz": 1.7, "log10_of_the_rate_per_second": {"r²SCAN": -3.6, "HSE06": -3.4, "DD-PBE0": -3.3, "HISS": -3.0}, "range_in_decades": 0.7}, "400 °C": {"prefactor_THz": 1.8, "log10_of_the_rate_per_second": {"r²SCAN": -0.1, "HSE06": 0.1, "DD-PBE0": 0.2, "HISS": 0.4}, "range_in_decades": 0.5}}, "notes": ["At the saddle, relaxing in HSE06 led to another structure, with a move of 1.0 Å, so that has no value."]}], "barriers_of_the_other_hops_that_were_found,_in_r²SCAN_at_the_lower_cutoff_eV": [2.4, 2.48], "notes": ["At the start, relaxing in HSE06 led to another structure, with a move of 1.0 Å, so that has no value."]}], "note_on_the_runs": "A run of rough relaxations has up to four, with the time of all and the steps of the longest.", "run_times": ["rough r²SCAN relaxations of a search, in our DFT code, 3 runs (173 atoms): 1,099 to 1,817 s each on 4 vCPUs (AMD EPYC, Intel Xeon).", "rough r²SCAN bands, with their saddles and descents, in our DFT code, 14 runs (173 atoms): 801 to 10,511 s each on 4 vCPUs (AMD EPYC, Intel Xeon).", "r²SCAN saddle search and single point, in our DFT code (173 atoms): 314 s on 8 vCPUs (AMD EPYC).", "single points in HSE06, DD-PBE0, HISS, with the search for lower states, in our DFT code, 2 runs (173 atoms): 47 to 56 s each on one H100.", "HSE06 saddle search and single point, in our DFT code (173 atoms): 105 s on one H100.", "r²SCAN relaxation and single point, in our DFT code (173 atoms): 297 s on 8 vCPUs (AMD EPYC).", "HSE06 relaxation and single point, in our DFT code (173 atoms): 27 s on one H100.", "the whole cell's rough r²SCAN force constants, by finite differences, in our DFT code, 2 runs (173 atoms): 13,619 to 49,045 s each on 4 vCPUs (AMD EPYC, Intel Xeon)."]}